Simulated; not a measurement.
{"solid": "SiC", "about": "A crystal that was tested as a rival to conductors in their atomic layer deposition. It may be unstable, or no solid at these temperatures. It was relaxed from 3 structures of databases, of which the lowest goes on, with no shaking. No other forms were searched, so this needn't be the lowest or the usual one.", "method": "Plane-wave PAW DFT, with no Hubbard U or spin–orbit coupling. rev-vdW-DF2 made the structures, and the other functionals are single points on those. Each energy had a search for lower electronic states, and is extrapolated to no smearing. optB88-vdW is close kin to rev-vdW-DF2, so their agreement shows little, and RPBE has no dispersion, which leaves layered and molecular crystals strained or unbound. Every functional's thermal terms come from rev-vdW-DF2's harmonic phonons (by phonopy), at a fixed volume, with no electronic, magnetic or configurational entropy. Melting, sublimation and other changes of phase are ignored.", "lab_check": "This sort of solid hasn't been checked against measurements here.", "formation_in_eV_an_atom": {"from": "solid Si and graphite", "static_energy": {"rev-vdW-DF2": -0.256, "r²SCAN+rVV10": -0.319, "optB88-vdW": -0.248, "RPBE": -0.176}, "agreement_on_that": "The methods agree on the sign, and range over 0.14 eV an atom, or 57% of their mean.", "enthalpy_at_298_K": {"rev-vdW-DF2": -0.268, "r²SCAN+rVV10": -0.331, "optB88-vdW": -0.261, "RPBE": -0.188}, "free_energy_at_200_°C": {"rev-vdW-DF2": -0.248, "r²SCAN+rVV10": -0.311, "optB88-vdW": -0.241, "RPBE": -0.168}, "free_energy_at_300_°C": {"rev-vdW-DF2": -0.244, "r²SCAN+rVV10": -0.307, "optB88-vdW": -0.237, "RPBE": -0.164}, "free_energy_at_400_°C": {"rev-vdW-DF2": -0.24, "r²SCAN+rVV10": -0.303, "optB88-vdW": -0.233, "RPBE": -0.16}}, "in_rev-vdW-DF2": {"space_group": "F-43m (216)", "volume_in_Å³_an_atom": 10.44, "shortest_distances_in_Å": {"C–C": 3.091, "C–Si": 1.893, "Si–Si": 3.091}, "structure": {"cell": {"a_Å": 3.091, "b_Å": 3.091, "c_Å": 3.091, "alpha": 60.0, "beta": 60.0, "gamma": 60.0}, "fractional_positions": "Si 0.7500 0.7500 0.7500; C 0.0000 0.0000 0.0000"}, "other_forms": [{"space_group": "R3m (160)", "higher_by_eV_an_atom": 0.0}, {"space_group": "P6_3mc (186)", "higher_by_eV_an_atom": 0.0}], "phonons": {"atoms_in_the_supercell": 40, "highest_in_cm⁻¹_with_no_LO–TO_splitting": 872, "zero_point_energy_in_eV_an_atom": 0.108, "entropy_at_298_K_in_J/K_a_mole_of_formula_units": 17.4}}, "Kohn–Sham_gap_in_eV_on_the_k-mesh,_which_can_miss_the_band_edges_or_a_crossing": {"rev-vdW-DF2": 1.42, "r²SCAN+rVV10": 1.7, "optB88-vdW": 1.56, "RPBE": 1.38}, "run_times": ["rev-vdW-DF2 relaxation of a crystal, 3 runs (2 to 16 atoms): 5 to 15 s each on 16 vCPUs (AMD EPYC).", "rev-vdW-DF2 single point, with a search for lower electronic states, 3 runs (2 to 16 atoms): 5 to 27 s each on 16 vCPUs (AMD EPYC).", "r²SCAN+rVV10 single point, with a search for lower electronic states (2 atoms): 5 s on 16 vCPUs (AMD EPYC).", "optB88-vdW single point, with a search for lower electronic states (2 atoms): 4 s on 16 vCPUs (AMD EPYC).", "RPBE single point, with a search for lower electronic states (2 atoms): 4 s on 16 vCPUs (AMD EPYC).", "rev-vdW-DF2 forces for phonopy's finite displacements, in the DFT code (40 atoms): 20 s on 16 vCPUs (AMD EPYC)."]}